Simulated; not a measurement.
{"title": "F dissolved in Ta₂AlC, between its sites and at its vacancies", "series": ["F in conducting carbides, at vacancies", "F in conducting carbides, between the sites", "Light impurities in Ta₂AlC, at Al vacancies", "Light impurities in Ta₂AlC, at C vacancies", "Light impurities in Ta₂AlC, at Ta vacancies", "Light impurities in Ta₂AlC, between the sites"], "method": "Plane-wave PAW DFT in VASP 6.6.1, in a neutral periodic cell of the ideal crystal, of fixed size, with no spin–orbit coupling. The supercells have no spin, though PBEsol tested the guest's main structures for a moment. The learned potentials PET-OMat-S 1.0 and PET-MAD-S 1.6 proposed structures and shaped the optimiser's steps, and give none of the values. r²SCAN relaxed them with quicker settings: a coarse 2×2×2 k-mesh, a smearing of 0.2 eV, a cutoff of 400 eV, and softer PAW datasets, some with fewer semicore shells. Those also gave the guest's force constants, by central differences with the host held still. Its final energies are single points at 500 eV, with the recommended or harder datasets, on a 5×5×4 mesh in the coarse mesh's density (Harris's energy), extrapolated from a smearing of 0.1 eV to none. For those each structure was given any symmetry that it had within 0.1 Å, and stretched to those datasets' lattice, which was relaxed at 800 eV. r²SCAN+rVV10, PBEsol and RPBE gave single points at those structures on the coarse mesh, stretched to each one's own lattice (for r²SCAN+rVV10 only to first order, by the pressure), and take r²SCAN's correction for the mesh and its force constants. Each relaxed its own gases and elements.", "search": "Each potential relaxed the guest from starts all over the crystal and within 2.8 Å of each vacancy, and shook the lowest forms. Forms with a neighbour of another element in the vacancy, and the guest at that neighbour's site, were also sought. r²SCAN screened the unlike low ones by single points, and relaxed the likeliest. A lower form can be missed, and the guest meets no other defect or guest. Twenty random cases were searched again, harder and from another seed but with the same potentials. They gave no lower interstitial, and one trap that was 0.04 eV lower. ", "definitions": "A solution energy is that of putting one guest atom in the crystal, in the lowest form found, and is positive where that costs energy. It's static unless it has the zero-point energies, of the guest and the gas alone. At a vacancy the guest may take the empty site or lie beside it, and the removed atom joins its own pure element (face-centred cubic Al; diamond; body-centred cubic Ta), so those energies are lower in a crystal that is poor in that element, and the sites are not for one equilibrium. A binding energy is that gained when an interstitial guest meets a vacancy that is already there. A solubility is the guests per host atom in equilibrium with 1 bar of each named gas, for an ideal gas and guests that don't meet. Above about −2 it only says how far the guest's activity must fall for the solution to be dilute, and any compound that the guest forms with the host would cap it. Values at a temperature count the guest's own harmonic vibrations and its equivalent places, but not the host's vibrations, expansion, melting or changes of phase, which can be worth a decade or two. A relaxation volume is the defect's swelling of the crystal at a fixed shape: the rise in the cell's pressure times its volume, over the bulk modulus for an even scaling of the perfect crystal. A free crystal's can differ much where the crystal is anisotropic or its atoms shift under pressure, and a small one even in sign. The strain energy is roughly what the even swelling would release, and hasn't been taken off.", "known_errors": "We found no sound measurement for this sort of guest and host, so these values are unchecked. In tests, a still finer mesh moved solution and binding energies by up to 0.07 eV (6%) in eight cases, harder datasets at 600 eV by up to 0.04 eV (1%) in six, and a self-consistent density moved five solution energies by up to 0.03 eV (1%). Seventeen metals' vacancies were within 3% of a second program's. The fine mesh's own correction can be 0.6 eV (20 to 60%), so the other methods, which borrow it, aren't wholly independent. The cell's size wasn't tested. Relaxation volumes come from the coarse mesh, and were up to 12% off for five interstitials, and probably about 20% for copper's vacancy, though one doubtful test gave 50%.", "host": {"name": "Ta₂AlC", "structure": "layered MAX phase", "space_group": "P6_3/mmc (194)", "r²SCAN lattice constants, Å": [3.078, 3.078, 13.936], "r²SCAN bulk modulus, under a uniform stretch with no relaxation, GPa": 236, "supercell": "128 sites, about 12 Å or more from their images", "formation energy, eV per atom": {"r²SCAN": -0.61, "r²SCAN+rVV10": -0.61, "PBEsol": -0.58, "RPBE": -0.56}, "r²SCAN mean Bader charges, e": {"Ta": 0.97, "Al": -0.05, "C": -1.9}}, "forms": {"as an interstitial": {"solution energy, eV": {"from F₂ gas": {"static": {"r²SCAN": -2.38, "r²SCAN+rVV10": -2.47, "PBEsol": -2.17, "RPBE": -1.74}, "with zero-point energies": {"r²SCAN": -2.37, "r²SCAN+rVV10": -2.46, "PBEsol": -2.16, "RPBE": -1.73}}, "from HF, leaving H₂": {"static": {"r²SCAN": 0.45, "r²SCAN+rVV10": 0.35, "PBEsol": 0.63, "RPBE": 0.96}, "with zero-point energies": {"r²SCAN": 0.37, "r²SCAN+rVV10": 0.28, "PBEsol": 0.56, "RPBE": 0.89}}}, "agreement": "r²SCAN, r²SCAN+rVV10, PBEsol and RPBE put the static solution energy from F₂ gas from -2.47 to -1.74 eV, a spread of 31% of r²SCAN's value.", "log₁₀ of the solubility in this form": {"under F₂": {"100 °C": {"r²SCAN": 27.4, "r²SCAN+rVV10": 28.7, "PBEsol": 24.6, "RPBE": 18.7}, "400 °C": {"r²SCAN": 13.2, "r²SCAN+rVV10": 13.9, "PBEsol": 11.7, "RPBE": 8.4}, "800 °C": {"r²SCAN": 6.7, "r²SCAN+rVV10": 7.2, "PBEsol": 5.8, "RPBE": 3.7}}, "under HF and H₂": {"100 °C": {"r²SCAN": -10.0, "r²SCAN+rVV10": -8.7, "PBEsol": -12.5, "RPBE": -17.0}, "400 °C": {"r²SCAN": -7.6, "r²SCAN+rVV10": -6.9, "PBEsol": -9.1, "RPBE": -11.5}, "800 °C": {"r²SCAN": -6.5, "r²SCAN+rVV10": -6.0, "PBEsol": -7.3, "RPBE": -8.9}}}, "r²SCAN's lowest form": {"form": "The guest lies 1.78 Å from the nearest site, which is one of Al.", "guest's nearest atoms' distances, Å": {"Al": [2.14, 2.14, 2.14], "Ta": [2.27, 2.27]}, "guest's Bader charge, e": -1.01, "guest's Bader volume, Å³": 10.3, "quanta of the guest's vibrations, meV": [22, 22, 44], "relaxation volume, Å³": 4.1, "strain energy of the fixed cell, eV": 0.01, "atoms around the guest (x y z from it, Å)": "Al 0.00 2.14 0.00; Al -1.85 -1.07 0.00; Al 1.85 -1.07 0.00; Ta 0.00 0.00 -2.27; Ta 0.00 0.00 2.27; Al -3.05 1.76 0.00; Al 3.05 1.76 0.00; Al 0.00 -3.52 0.00"}}, "at the Al vacancy": {"lone vacancy's formation energy, eV": {"r²SCAN": 2.89, "r²SCAN+rVV10": 2.98, "PBEsol": 3.0, "RPBE": 2.71}, "solution energy, with the making of the vacancy, eV": {"from F₂ gas": {"static": {"r²SCAN": -0.65, "r²SCAN+rVV10": -0.66, "PBEsol": -0.28, "RPBE": -0.13}, "with zero-point energies": {"r²SCAN": -0.63, "r²SCAN+rVV10": -0.64, "PBEsol": -0.26, "RPBE": -0.11}}, "from HF, leaving H₂": {"static": {"r²SCAN": 2.17, "r²SCAN+rVV10": 2.16, "PBEsol": 2.52, "RPBE": 2.56}, "with zero-point energies": {"r²SCAN": 2.11, "r²SCAN+rVV10": 2.1, "PBEsol": 2.46, "RPBE": 2.51}}}, "binding energy, eV": {"static": {"r²SCAN": 1.16, "r²SCAN+rVV10": 1.16, "PBEsol": 1.12, "RPBE": 1.1}, "with zero-point energies": {"r²SCAN": 1.15, "r²SCAN+rVV10": 1.15, "PBEsol": 1.11, "RPBE": 1.09}}, "agreement": "r²SCAN, r²SCAN+rVV10, PBEsol and RPBE put the static binding energy from 1.10 to 1.16 eV, a spread of 5% of r²SCAN's value.", "log₁₀ of the vacancies per host atom that would trap half of the guests": {"100 °C": {"r²SCAN": -16.4, "r²SCAN+rVV10": -16.5, "PBEsol": -15.9, "RPBE": -15.7}, "400 °C": {"r²SCAN": -9.5, "r²SCAN+rVV10": -9.5, "PBEsol": -9.2, "RPBE": -9.1}, "800 °C": {"r²SCAN": -6.3, "r²SCAN+rVV10": -6.3, "PBEsol": -6.1, "RPBE": -6.0}}, "in r²SCAN": {"form": "The guest lies 1.75 Å from the nearest site, which is one of Al. Site with no atom of its own within 0.7 Å: Al (1.7 Å from the guest).", "guest's nearest atoms' distances, Å": {"Al": [2.04, 2.04], "Ta": [2.25, 2.25]}, "guest's Bader charge, e": -0.97, "guest's Bader volume, Å³": 11.1, "quanta of the guest's vibrations, meV": [27, 31, 45], "relaxation volume, Å³": 0.7, "strain energy of the fixed cell, eV": 0.0, "atoms around the guest (x y z from it, Å)": "Al 0.00 2.04 0.00; Al 1.77 -1.02 0.00; Ta 0.01 0.00 -2.25; Ta 0.01 0.00 2.25; Al -3.03 1.70 0.00; Al -0.04 -3.48 0.00; Al 3.08 1.78 0.00; Ta -1.52 -2.65 -2.24"}}, "at the C vacancy": {"lone vacancy's formation energy, eV": {"r²SCAN": 2.2, "r²SCAN+rVV10": 2.21, "PBEsol": 2.27, "RPBE": 2.05}, "solution energy, with the making of the vacancy, eV": {"from F₂ gas": {"static": {"r²SCAN": 0.69, "r²SCAN+rVV10": 0.62, "PBEsol": 0.88, "RPBE": 1.16}, "with zero-point energies": {"r²SCAN": 0.73, "r²SCAN+rVV10": 0.66, "PBEsol": 0.92, "RPBE": 1.2}}, "from HF, leaving H₂": {"static": {"r²SCAN": 3.51, "r²SCAN+rVV10": 3.44, "PBEsol": 3.68, "RPBE": 3.86}, "with zero-point energies": {"r²SCAN": 3.47, "r²SCAN+rVV10": 3.39, "PBEsol": 3.64, "RPBE": 3.82}}}, "binding energy, eV": {"static": {"r²SCAN": -0.87, "r²SCAN+rVV10": -0.88, "PBEsol": -0.78, "RPBE": -0.85}, "with zero-point energies": {"r²SCAN": -0.9, "r²SCAN+rVV10": -0.91, "PBEsol": -0.81, "RPBE": -0.87}}, "agreement": "r²SCAN, r²SCAN+rVV10, PBEsol and RPBE put the static binding energy from -0.88 to -0.78 eV, a spread of 11% of r²SCAN's value.", "note": "The guest is hardly bound, or repelled, at the places tried near that vacancy, and one further off may bind it more.", "in r²SCAN": {"form": "The guest lies 2.01 Å from the nearest site, which is one of Ta. Site with no atom of its own within 0.7 Å: C (2.2 Å from the guest).", "guest's nearest atoms' distances, Å": {"Ta": [2.11, 2.11, 2.11], "Al": [2.42, 2.42, 2.42]}, "guest's Bader charge, e": -0.92, "guest's Bader volume, Å³": 8.8, "quanta of the guest's vibrations, meV": [38, 53, 53], "relaxation volume, Å³": 3.1, "strain energy of the fixed cell, eV": 0.0, "atoms around the guest (x y z from it, Å)": "Ta 0.00 1.88 -0.96; Ta -1.63 -0.94 -0.96; Ta 1.63 -0.94 -0.96; Al -1.75 1.01 1.34; Al 1.75 1.01 1.34; Al 0.00 -2.02 1.34; Ta -3.07 1.77 -0.96; Ta 3.07 1.77 -0.96"}}, "at the Ta vacancy": {"lone vacancy's formation energy, eV": {"r²SCAN": 3.3, "r²SCAN+rVV10": 3.43, "PBEsol": 3.63, "RPBE": 3.09}, "solution energy, with the making of the vacancy, eV": {"from F₂ gas": {"static": {"r²SCAN": 0.01, "r²SCAN+rVV10": 0.07, "PBEsol": 0.59, "RPBE": 0.43}, "with zero-point energies": {"r²SCAN": 0.03, "r²SCAN+rVV10": 0.09, "PBEsol": 0.6, "RPBE": 0.44}}, "from HF, leaving H₂": {"static": {"r²SCAN": 2.84, "r²SCAN+rVV10": 2.89, "PBEsol": 3.39, "RPBE": 3.12}, "with zero-point energies": {"r²SCAN": 2.77, "r²SCAN+rVV10": 2.83, "PBEsol": 3.32, "RPBE": 3.06}}}, "binding energy, eV": {"static": {"r²SCAN": 0.91, "r²SCAN+rVV10": 0.89, "PBEsol": 0.88, "RPBE": 0.93}, "with zero-point energies": {"r²SCAN": 0.9, "r²SCAN+rVV10": 0.88, "PBEsol": 0.87, "RPBE": 0.92}}, "agreement": "r²SCAN, r²SCAN+rVV10, PBEsol and RPBE put the static binding energy from 0.88 to 0.93 eV, a spread of 5% of r²SCAN's value.", "log₁₀ of the vacancies per host atom that would trap half of the guests": {"100 °C": {"r²SCAN": -12.6, "r²SCAN+rVV10": -12.4, "PBEsol": -12.2, "RPBE": -12.9}, "400 °C": {"r²SCAN": -7.2, "r²SCAN+rVV10": -7.0, "PBEsol": -7.0, "RPBE": -7.3}, "800 °C": {"r²SCAN": -4.7, "r²SCAN+rVV10": -4.6, "PBEsol": -4.5, "RPBE": -4.7}}, "in r²SCAN": {"form": "The guest lies 1.78 Å from the nearest site, which is one of Al. Site with no atom of its own within 0.7 Å: Ta (2.2 Å from the guest).", "guest's nearest atoms' distances, Å": {"Al": [2.01, 2.01, 2.01], "Ta": [2.3]}, "guest's Bader charge, e": -1.03, "guest's Bader volume, Å³": 11.7, "quanta of the guest's vibrations, meV": [32, 32, 34], "relaxation volume, Å³": 1.8, "strain energy of the fixed cell, eV": 0.0, "atoms around the guest (x y z from it, Å)": "Al 0.00 2.01 0.00; Al -1.74 -1.01 0.00; Al 1.74 -1.01 0.00; Ta 0.00 0.00 2.30; Al -3.03 1.75 0.03; Al 3.03 1.75 0.03; Al 0.00 -3.50 0.03; Ta 1.54 2.64 -2.22"}}}, "run_times": ["a perfect crystal, relaxed in r²SCAN in VASP, 5 runs (1 to 8 atoms): 50 to 784 s each on 32 vCPUs (AMD EPYC, Intel Xeon).", "a perfect crystal, relaxed in PBEsol in VASP, 4 runs (1 to 8 atoms): 27 to 332 s each on 32 vCPUs (AMD EPYC, Intel Xeon).", "a perfect crystal, relaxed in RPBE in VASP, 4 runs (1 to 8 atoms): 27 to 496 s each on 32 vCPUs (AMD EPYC, Intel Xeon).", "a perfect crystal, relaxed in r²SCAN+rVV10 in VASP, 4 runs (1 to 8 atoms): 52 to 766 s each on 32 vCPUs (AMD EPYC, Intel Xeon).", "a reference gas, relaxed in r²SCAN in VASP, with its vibrations, 3 runs (2 atoms): 197 to 355 s each on 16 vCPUs (AMD EPYC, Intel Xeon).", "a reference gas, relaxed in PBEsol in VASP, with its vibrations, 3 runs (2 atoms): 142 to 195 s each on 16 vCPUs (AMD EPYC, Intel Xeon).", "a reference gas, relaxed in RPBE in VASP, with its vibrations, 3 runs (2 atoms): 90 to 153 s each on 16 vCPUs (AMD EPYC).", "a reference gas, relaxed in r²SCAN+rVV10 in VASP, with its vibrations, 3 runs (2 atoms): 550 to 829 s each on 16 vCPUs (AMD EPYC).", "single points in r²SCAN and r²SCAN+rVV10 in VASP, with Bader charges by critic2, and r²SCAN's levels on the fine mesh, 12 runs (127 to 129 atoms): 2,428 to 9,380 s each on 32 vCPUs (AMD EPYC).", "a PBEsol single point in VASP, on the coarse mesh, 12 runs (127 to 129 atoms): 698 to 1,452 s each on 16 vCPUs (AMD EPYC, Intel Xeon).", "a RPBE single point in VASP, on the coarse mesh, 12 runs (127 to 129 atoms): 813 to 1,718 s each on 16 vCPUs (AMD EPYC, Intel Xeon).", "a search for forms and paths with the learned potential PET-OMat-S 1.0, which only proposes structures (129 atoms): 2,086 s on 8 vCPUs (AMD EPYC).", "a search for forms and paths with the learned potential PET-MAD-S 1.6, which only proposes structures (129 atoms): 2,839 s on 8 vCPUs (AMD EPYC).", "the choice of the next runs, with any further paths from the learned potential PET-OMat-S 1.0, 9 runs: 2 to 623 s each on 4 vCPUs (AMD EPYC, Intel Xeon).", "a r²SCAN single point in VASP, to screen a proposed structure, 42 runs (127 to 129 atoms): 548 to 1,359 s each on 16 vCPUs (AMD EPYC, Intel Xeon).", "a r²SCAN relaxation in VASP, with the guest's force constants, 6 runs (128 to 129 atoms): 2,222 to 5,670 s each on 32 vCPUs (AMD EPYC, Intel Xeon).", "a r²SCAN search for a saddle in VASP, with the guest's force constants and a descent to its ends, 7 runs (129 atoms): 1,782 to 18,646 s each on 32 vCPUs (AMD EPYC).", "a r²SCAN search for a saddle in VASP, from an elastic band, with the guest's force constants and a descent to its ends (129 atoms): 12,469 s on 32 vCPUs (AMD EPYC).", "PBEsol single points in VASP, with and without spin, 5 runs (128 to 129 atoms): 1,613 to 2,223 s each on 16 vCPUs (AMD EPYC, Intel Xeon).", "a search for single sites' forms with the learned potential PET-MAD-S 1.6, which only proposes structures, 3 runs (127 atoms): 188 to 344 s each on 4 vCPUs (AMD EPYC, Intel Xeon).", "a search for single sites' forms with the learned potential PET-OMat-S 1.0, which only proposes structures, 6 runs (127 atoms): 18 to 337 s each on 4 vCPUs (AMD EPYC, Intel Xeon).", "a r²SCAN relaxation in VASP, 3 runs (127 atoms): 997 to 1,437 s each on 32 vCPUs (AMD EPYC, Intel Xeon).", "a search for the guest's forms at a vacancy with the learned potential PET-OMat-S 1.0, which only proposes structures, 6 runs (128 atoms): 224 to 360 s each on 8 vCPUs (AMD EPYC).", "a search for the guest's forms at a vacancy with the learned potential PET-MAD-S 1.6, which only proposes structures, 3 runs (128 atoms): 274 to 418 s each on 8 vCPUs (AMD EPYC)."]}